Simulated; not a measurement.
{"property": "cleavage", "host": "TiO2", "host_structure": "rutile-type", "plane": "(1 1 0)", "series": ["The cleavage of rutile-type TiO2", "The cleavage of rutile-type crystals on (1 1 0)"], "definition": "The work of separation is the energy to part the crystal at a cut, per unit area, and so is the sum of the two new faces' energies. The rigid one moves the two sides apart with no atom relaxed, and the traction is its slope with the opening. The cut is the one with the lowest relaxed work that was found in the plane's own cell, and the lowest work also counts any wider cell that was searched. Griffith's toughness is the stress intensity at which a sharp mode-I crack on this plane releases the lowest work, by anisotropic elasticity in plane strain. It is given as a range over the directions of the crack's front. It leaves out lattice trapping and plastic flow, so a ductile metal's real toughness is far higher. The z axis is the plane's normal, so a slab's upper face is (1 1 0).", "method": "r²SCAN in VASP 6.6.1 (a patched build), on 30 atoms that are 16.3 Å thick, in a cell of 2.95 × 6.50 Å, with about 12.5 Å of vacuum once they're apart. The learned potential PET-MAD ranked 13 cuts of the plane's own cell, and searched the lowest for other forms, in 58 relaxations from shakes and bursts of heat. It searched 3 doubled cells likewise, for reconstructions and stepped cuts, in 963 more. r²SCAN then relaxed the starts that are listed, and every value and structure here is DFT's. No atom was added or removed, and a reconstruction of a longer period would be missed. Forms in which N or O pairs as in a molecule were left out, where there was any other. Proposed forms in which a layer peels off were left out, since in a metastable crystal they begin another phase. So were clean faces on which the search's heat or hard shakes had put an atom on another element's site, or sunk one metal below another, which takes diffusion. The slab's middle, with 8 of its atoms, was held as in the crystal. The rest was relaxed on 12 k-points, and the energy is on 32 k-points, with Gaussian smearing of 0.07 eV and, where its faces differ, a dipole correction. A relaxation had that only if the slab has a gap and its two vacuum levels differ by over 1 eV. The closed cell has the same points in the plane, and its cut was opened by lengthening its third vector. All values are from plane waves to 600 eV and the PAW datasets Ti_sv_GW and O_GW_new. Stresses were corrected for the basis's Pulay stress. Moments, parallel on each face, were tried on the atoms that lose bonds, in the rigid cut and in any low slab with a gap under 0.6 eV. A magnetic state is given if it's over 4 meV lower, so where moments are just setting in, a traction can be too high by a few per cent of the peak. PBEsol and r²SCAN+rVV10 repeated the key energies, and the traction at r²SCAN's peak, as single points on its structures, strained to their own lattices, but for r²SCAN+rVV10, which is on r²SCAN's. HSE06 repeated the relaxed work on the unstrained structures and 12 k-points, with r²SCAN's change to the finer mesh added. The other functionals had the starting moments of r²SCAN's magnetic states, and tried no others. Bader's charges are from critic2. Neighbours are listed out to 2.38 Å, or to 1.22 times the nearest one's distance if that is more, and gaps are those on the k-mesh. There is no spin–orbit coupling, zero-point motion or temperature.", "known_errors": "On the cases calculated so far, the main method missed its check against published measurements, most of them taken from abstracts or at second hand: Griffith's toughness was off by 31% (0.18 MPa√m) at the median of 37 measured planes of brittle crystals, and too low in 25, and the order was right in 92% of the pairs whose measurements differ by over 30%. The plane of lowest toughness was one that is seen to cleave most readily in 36 of 47 crystals. In a sample of planes, a finer k-mesh or a thicker slab moved the work by under 1%, but by 3% where a face reconstructs deeply. Single points in a second code, our DFT code, on the same structures gave most works within 2%, and all within about 4%. With dispersion a slab still attracts its images: twice the vacuum raised such functionals' works by up to 0.013 J/m², which is 3% of a layered crystal's. A harder search of the wider cells was then added wherever a wider form competes, except in metallic elements, but such a plane may have a still lower one. The traction is that of the cut of the lowest rigid work, and on the learned potential another cut's peak is over 10% lower in 4% of planes.", "doubts": ["Some of these results are doubtful; see the notes after them."], "rigid_work_of_separation_J_per_m2": {"r2SCAN": 3.33, "PBEsol": 3.04, "r2SCAN+rVV10": 3.75}, "relaxed_work_of_separation_J_per_m2": {"r2SCAN": 1.572, "PBEsol": 1.389, "r2SCAN+rVV10": 2.02, "HSE06": 1.324}, "agreement_on_the_lowest_work": "The methods span 0.696 J/m², or 44% of their mean size.", "peak_traction_GPa": {"r2SCAN": 26.0, "PBEsol": 24.7, "r2SCAN+rVV10": 27.6}, "agreement_on_the_traction": "The methods span 2.9 GPa, or 11% of their mean size.", "opening_at_the_peak_r2SCAN_ang": 0.45, "Griffith_toughness_r2SCAN_MPa_sqrt_m": [0.66, 0.79], "stiffness_along_the_normal_r2SCAN_GPa": 479, "cut": {"bonds_broken_in_the_cell": "2 Ti–O of 1.98 Å", "outermost_atoms": "1 O on both faces", "gap_between_its_atomic_planes_ang": 0.71, "bonds_broken_per_nm2": 10.4, "rigid_work_per_broken_bond_r2SCAN_eV": 2.0}, "perfect_crystal_r2SCAN": {"space_group": "P4_2/mnm (136)", "conventional_cell_to_which_the_indices_refer": {"a_ang": 4.597, "c_ang": 2.953}, "gap_eV": 2.21, "atoms": [{"element": "O", "neighbours_ang": "2 Ti at 1.947, 1 Ti at 1.981", "bader_charge_e": -1.18}, {"element": "Ti", "neighbours_ang": "4 O at 1.947, 2 O at 1.981", "bader_charge_e": 2.37}]}, "rigid_opening_r2SCAN": {"columns": ["opening_ang", "energy_J_per_m2", "traction_GPa", "gap_eV"], "rows": ["0 | 0.0 | 0.06 | 2.21", "0.15 | 0.156 | 18.1 | 2.21", "0.3 | 0.49 | 24.9 | 2.19", "0.45 | 0.878 | 26.0 | 2.15", "0.6 | 1.26 | 24.4 | 2.11", "0.8 | 1.712 | 20.5 | 2.04", "1.05 | 2.163 | 15.4 | 1.88", "1.4 | 2.599 | 9.67 | 1.72", "1.9 | 2.951 | 4.76 | 1.6", "2.6 | 3.172 | 1.84 | 1.54", "3.6 | 3.282 | 0.47 | 1.52", "apart | 3.333 | – | 1.49"]}, "starts_on_the_coarser_mesh_r2SCAN": [{"start": "the rigid cut", "work_J_per_m2": 1.58}, {"start": "the potential's lowest", "work_J_per_m2": 1.57, "ended": "as the one given"}, {"start": "a shake of the best", "work_J_per_m2": 1.57}], "relaxed_slab_r2SCAN": {"slab_gap_eV": 2.03, "ionisation_energy_of_the_highest_filled_level_which_may_be_a_surface_state_eV": 7.59, "outermost_atoms_of_either_face": [{"element": "O", "depth_ang": 0.0, "moved_outwards_ang": -0.01, "moved_sideways_ang": 0.01, "neighbours_ang": "2 Ti at 1.819", "bader_charge_e": -1.03}, {"element": "Ti", "depth_ang": 1.06, "moved_outwards_ang": 0.19, "moved_sideways_ang": 0.01, "neighbours_ang": "2 O at 1.819, 2 O at 2.034, 2 O at 2.091", "bader_charge_e": 2.33}, {"element": "O", "depth_ang": 1.1, "moved_outwards_ang": 0.16, "moved_sideways_ang": 0.06, "neighbours_ang": "2 Ti at 1.941, 1 Ti at 2.031", "bader_charge_e": -1.21}, {"element": "O", "depth_ang": 1.11, "moved_outwards_ang": 0.15, "moved_sideways_ang": 0.04, "neighbours_ang": "2 Ti at 1.938, 1 Ti at 2.037", "bader_charge_e": -1.2}, {"element": "Ti", "depth_ang": 1.42, "moved_outwards_ang": -0.17, "moved_sideways_ang": 0.01, "neighbours_ang": "1 O at 1.806, 4 O at 1.940", "bader_charge_e": 2.32}], "structure": {"cell_ang": [[2.953, 0.0, 0.0], [0.0, 6.501, 0.0], [0.0, 0.0, 28.0]], "atoms_ang": ["O 0.000 0.007 6.264", "Ti 0.000 3.261 7.688", "Ti -1.476 0.012 7.326", "O -1.476 2.043 7.364", "O -1.476 -2.024 7.374", "O 0.000 0.007 8.807", "O 0.000 3.247 9.494", "Ti 0.000 6.422 10.665", "Ti -1.476 3.151 10.851", "O -1.476 5.202 10.759", "O -1.476 1.299 10.771", "O 0.000 3.250 12.040", "O 0.000 6.501 12.751", "Ti 0.000 9.751 14.021", "Ti -1.476 6.501 14.021", "O -1.476 8.482 14.021", "O -1.476 4.520 14.021", "O 0.000 6.501 15.290", "O 0.000 9.751 16.002", "Ti 0.000 13.081 17.377", "Ti -1.476 9.850 17.190", "O -1.476 11.703 17.270", "O -1.476 7.800 17.283", "O 0.000 9.755 18.548", "O 0.000 12.995 19.234", "Ti 0.000 16.242 20.353", "Ti -1.476 12.989 20.715", "O -1.476 15.026 20.668", "O -1.476 10.959 20.677", "O 0.000 12.995 21.778"]}}, "notes_on_the_results": {"doubts": ["The clean slab's relaxation reaches its held middle, whose bonds changed by up to 5.4% and whose forces reach 0.7 eV/Å. So a thicker slab may give a lower work."]}, "run_times": ["r²SCAN relaxation of the crystal, in VASP (6 atoms): 274 s on 16 vCPUs (AMD EPYC).", "a search of cuts and their faces on the learned potential PET-MAD (30 atoms): 141 s on 16 vCPUs (AMD EPYC).", "r²SCAN relaxation of a slab, in VASP, 2 runs (30 atoms): 602 to 2,317 s each on 16 vCPUs (AMD EPYC).", "r²SCAN relaxation of a slab, from a shake, in VASP (30 atoms): 1,517 s on 16 vCPUs (AMD EPYC).", "r²SCAN single point of the closed cell, in VASP, 2 runs (30 atoms): 139 to 497 s each on 16 vCPUs (AMD EPYC).", "r²SCAN single point of a slab, in VASP, 3 runs (30 atoms): 355 to 1,867 s each on 16 vCPUs (AMD EPYC).", "r²SCAN single point of a partly opened cut, in VASP, 10 runs (30 atoms): 351 to 760 s each on 16 vCPUs (AMD EPYC, Intel Xeon).", "PBEsol relaxation of the crystal, in VASP (6 atoms): 53 s on 16 vCPUs (AMD EPYC).", "PBEsol single point of the closed cell, in VASP (30 atoms): 222 s on 16 vCPUs (AMD EPYC).", "PBEsol single point of a slab, in VASP, 2 runs (30 atoms): 539 to 897 s each on 16 vCPUs (Intel Xeon).", "PBEsol single point of a partly opened cut, in VASP (30 atoms): 372 s on 16 vCPUs (AMD EPYC).", "r²SCAN+rVV10 single point of the closed cell, in VASP (30 atoms): 274 s on 16 vCPUs (AMD EPYC).", "r²SCAN+rVV10 single point of a slab, in VASP, 2 runs (30 atoms): 485 to 839 s each on 16 vCPUs (AMD EPYC).", "r²SCAN+rVV10 single point of a partly opened cut, in VASP (30 atoms): 310 s on 16 vCPUs (AMD EPYC).", "HSE06 single point of the closed cell, in VASP (30 atoms): 7,723 s on 32 vCPUs (AMD EPYC).", "HSE06 single point of a slab, in VASP (30 atoms): 7,627 s on 32 vCPUs (AMD EPYC).", "a search of faces in a wider cell on the learned potential PET-MAD, 3 runs (60 atoms): 1,855 to 1,978 s each on 16 vCPUs (AMD EPYC, Intel Xeon).", "r²SCAN phonons and stiffness of the unstrained crystal, in VASP (24 atoms): 652 s on 32 vCPUs (AMD EPYC)."]}